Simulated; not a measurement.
{"reaction": "Mo(CH2CHCH2)Cp(CO)2 + Al(CH3)2Cl → MoCpCl(CO)2 + Al(CH2CHCH2)(CH3)2", "what": "Exchange of ligands in the gas: CH2CHCH2 on Mo changes places with Cl on the Al of Al(CH3)2Cl.", "abbreviations": {"Cp": "cyclopentadienyl, C5H5", "CH2CHCH2": "allyl"}, "about": "One reaction of two uncharged molecules in the gas. The first is a precursor for atomic layer or chemical vapour deposition, a fragment of one or the product of its earlier exchanges, and the other a co-reactant, etchant, by-product or radical that it may meet. Such reactions run where doses overlap, and are only analogues of those on a surface. The reaction was listed by rule, so the same pair may react faster in another way, and its molecules may never have been made. Each is taken as a monomer, though some, such as BH3 and many of Al's, dimerise. Formulas show which atoms are joined, and no multiple bonds.", "method": {"program": "PySCF 2.15.1, in Gaussian basis sets with density fitting. Elements beyond Kr have scalar-relativistic core potentials, and lighter ones no relativity.", "search": "The learned potential OrbMol-v2 searched each molecule's shapes, conformers and spins. It sought the path from random guesses with the bonds half made, and by drawing the free molecules together, and followed each saddle down on both sides. Isomers of one complex are taken to interconvert freely.", "structures": "The lowest few forms of each molecule and the lowest path's saddles were relaxed in ωB97X-D3(BJ), in def2-TZVP with def2-SVP on C and H. So were that path's intermediates, and the reactants' complex and the deepest one where the potential binds them by over 34 kJ/mol, in one whole spin. That functional also gave the harmonic vibrations (by finite differences), the dipoles, the Mayer bond orders and the Hirshfeld charges, whose free atoms are spherical, spin-restricted Hartree–Fock ones.", "energies": "Single points on those structures in def2-TZVPD, with no counterpoise correction. ωB97M-V is the main method, and each molecule has the spin that is lowest in it. Open shells are unrestricted, and so is a singlet saddle, pair's complex or molecule with a partly filled d shell, where ωB97X-D3(BJ) finds that lower. Those states were tested for stability only in that functional, from which the others start. The d⁰ molecules of Cr, Ru and Os were tested too, unless a doubt says otherwise, but are taken as open shells only where all four functionals prefer that by 8 kJ/mol or more, since exact exchange favours it. Other singlet molecules are restricted and untested. r²SCAN has no exact exchange, and usually puts barriers too low. Spin–orbit coupling is left out, but for the levels of free O, OH and halogen atoms, which are from separate first-order PBE0 runs in our DFT code.", "thermal_terms": "Ideal gases at 1 bar, of rigid rotors with unscaled harmonic vibrations, each in one conformer. The entropy of modes under about 100 cm⁻¹ is damped by Grimme's formula. All the methods share these terms.", "rates": "Transition-state theory from the free reactants over each saddle, with Eckart's tunnelling. That is in series with their meeting, as hard spheres 5 Å across, and with the products' parting, by detailed balance with such a meeting (or for a single product, with its falling apart at kT/h). They're forward rates, in the limit of high pressure, with any complex in a steady state. An error of 10 kJ/mol changes one eightfold at 300 °C. The shared entropies' error can be tenfold too, and isn't in the spread."}, "known_errors": ["Against measurements on small molecules, ωB97M-V missed three of our five marks. Its reaction enthalpies are off by 7 kJ/mol on average (8%) in 27 cases with no transition metal, which passed, and by 20 (24%) in 14 with one, which missed. Its 16 rates of abstraction are off threefold on average, which passed. Its 12 other rates are off twentyfold, and their changes between like cases by 106%, which missed. The worst are its only two of transition metals: Ti(NMe2)4 with NH3 is ten million times too slow, for no known reason, and Fe(CO)4 with H2, which changes spin, 20,000 times too fast. Its 20 activation energies are off by 7 kJ/mol (42%), which missed. In that order CCSD(T), which lacks that Ti case, is off by 6%, 16%, elevenfold, eightfold and 21%. Four more cases have no calculated rate. Nearly all the rates are of silanes and germanes, and none is of Mo, W, Ru, Rh or Ir, nor of an exchange between centres, a silylation, an addition to an oxo or a transfer of O.", "In 47 random cases with a rate, most of them small, a separate search from other random starts gave one over ten times higher in 1 (2%), by 300,000 times, and over ten times lower in 2.", "DFT refines only the potential's lowest saddle for a stage, unless that fails. "], "molecules": {"Mo(CH2CHCH2)Cp(CO)2": {"spin": "singlet", "reacting_bonds": ["Mo–C 2.20 Å, order 0.59; summed over that group's 3 donor atoms, 1.98"], "charges_e": ["Mo +0.38"], "dipole_D": 3.95, "symmetry_number": 1}, "Al(CH3)2Cl": {"spin": "singlet", "reacting_bonds": ["Al–Cl 2.11 Å, order 1.14"], "charges_e": ["Al +0.58"], "dipole_D": 2.18, "symmetry_number": 2}, "MoCpCl(CO)2": {"spin": "singlet", "other_spins_over_it_kJ_mol": {"triplet": {"ωB97M-V": 5.5, "PW6B95-D3(BJ)": 12.5, "PBE0-D3(BJ)": 7.4, "r²SCAN-D4": 6.7}}, "reacting_bonds": ["Mo–Cl 2.31 Å, order 0.99"], "charges_e": ["Mo +0.41"], "dipole_D": 5.04, "symmetry_number": 1}, "Al(CH2CHCH2)(CH3)2": {"spin": "singlet", "reacting_bonds": ["Al–C 2.00 Å, order 0.89; summed over that group's 3 donor atoms, 1.48"], "charges_e": ["Al +0.49"], "dipole_D": 0.7, "symmetry_number": 1}}, "reaction_enthalpy_at_298_K_kJ_mol": {"ωB97M-V": 171.7, "PW6B95-D3(BJ)": 173.2, "PBE0-D3(BJ)": 178.8, "r²SCAN-D4": 171.3, "range": "7.5 kJ/mol, 4% of their mean size", "signs": "agree"}, "of_which_zero_point_kJ_mol": -5.9, "reaction_entropy_at_298_K_J_mol_K": 26.9, "ωB97M-V_reaction_free_energy_at_1_bar_kJ_mol": {"100 °C": 161.6, "200 °C": 158.7, "300 °C": 155.8, "400 °C": 152.7}, "paths": [{"whole_spin": "singlet", "tries": 80, "path": "The lowest found. A lower one may exist.", "stages": [{"imaginary_mode_cm-1": "131i", "enthalpy_over_the_free_reactants_at_298_K_kJ_mol": {"ωB97M-V": 93.3, "PW6B95-D3(BJ)": 90.3, "PBE0-D3(BJ)": 97.5, "r²SCAN-D4": 92.7, "range": "7.2 kJ/mol, 8% of their mean size", "signs": "agree"}, "of_which_zero_point_kJ_mol": 0.2, "entropy_at_298_K_J_mol_K": -181.1, "parting": ["Mo–C 2.25 Å, order 0.79; summed over that group's 3 donor atoms, 1.07", "Al–Cl 2.16 Å, order 0.96"], "forming": ["Mo–Cl 3.33 Å, order 0.12", "Al–C 2.46 Å, order 0.32; summed over that group's 3 donor atoms, 0.42"], "charge_on_the_first_reactants_atoms_e": 0.18, "structure_Å": "Mo 0.00 0.00 0.00; C -0.38 2.03 -0.89; H -0.92 2.01 -1.85; H -0.88 2.68 -0.17; C 1.04 2.33 -1.04; H 1.50 3.02 -0.32; C 1.85 1.76 -1.98; H 2.82 2.23 -2.22; H 1.45 1.07 -2.73; C -1.25 0.73 1.89; H -1.64 1.75 1.99; C -0.04 0.25 2.41; H 0.69 0.83 2.97; C 0.10 -1.11 2.03; H 0.93 -1.76 2.30; C -1.07 -1.49 1.29; H -1.31 -2.48 0.92; C -1.90 -0.33 1.18; H -2.87 -0.28 0.70; C -0.97 -0.43 -1.60; O -1.63 -0.71 -2.51; C 1.09 -1.46 -0.80; O 1.62 -2.36 -1.27; Al 3.78 1.03 -0.64; C 4.32 -0.53 -1.68; H 4.29 -1.46 -1.08; H 5.36 -0.39 -2.03; H 3.69 -0.70 -2.57; C 4.74 2.73 -0.66; H 4.12 3.57 -0.32; H 5.13 2.99 -1.66; H 5.61 2.67 0.02; Cl 2.98 0.65 1.33"}, {"no_saddle_in_DFT": "On the potential the free products can fall together into an intermediate with both the old and the new bonds with no barrier. ωB97X-D3(BJ) single points at 27 places on that approach, from +16 to -155 kJ/mol over those molecules in their lowest spins, rise by 4 kJ/mol, so there may be a barrier of up to about that, but a search from their top found no saddle of this reaction."}], "lowest_complexes_found": [{"what": "the reactants' complex", "enthalpy_over_the_free_reactants_at_298_K_kJ_mol": {"ωB97M-V": -67.4, "PW6B95-D3(BJ)": -68.5, "PBE0-D3(BJ)": -70.1, "r²SCAN-D4": -74.3, "range": "6.9 kJ/mol, 10% of their mean size", "signs": "agree"}, "entropy_at_298_K_J_mol_K": -181.5, "parting": ["Mo–C 2.19 Å, order 0.60; summed over that group's 3 donor atoms, 1.97", "Al–Cl 2.17 Å, order 0.95"], "forming": ["Mo–Cl 4.29 Å, order 0.00", "Al–C 3.95 Å, order 0.00"], "other_bonds_between_the_two": ["O–Al 2.00 Å, order 0.42"], "charge_on_the_first_reactants_atoms_e": 0.26}, {"what": "an intermediate with both the old and the new bonds", "enthalpy_over_the_free_reactants_at_298_K_kJ_mol": {"ωB97M-V": 8.4, "PW6B95-D3(BJ)": 8.1, "PBE0-D3(BJ)": 11.3, "r²SCAN-D4": 6.7, "range": "4.6 kJ/mol, 53% of their mean size", "signs": "agree"}, "entropy_at_298_K_J_mol_K": -191.8, "parting": ["Mo–C 2.35 Å, order 0.68; summed over that group's 3 donor atoms, 0.88", "Al–Cl 2.29 Å, order 0.61"], "forming": ["Mo–Cl 2.53 Å, order 0.59", "Al–C 2.07 Å, order 0.68; summed over that group's 3 donor atoms, 0.79"], "charge_on_the_first_reactants_atoms_e": 0.18}]}], "rates": {"°C": [100, 200, 300, 400], "log10_rate_constant_cm3_per_molecule_and_s": {"ωB97M-V": [-32.2, -27.1, -24.3, -22.9], "PW6B95-D3(BJ)": [-32.4, -27.2, -24.2, -22.6], "PBE0-D3(BJ)": [-33.2, -27.9, -24.8, -23.2], "r²SCAN-D4": [-32.1, -27.0, -24.3, -22.8], "range": [1.1, 0.9, 0.6, 0.6]}, "ωB97M-V_log10_chance_per_collision": [-22.6, -17.6, -14.8, -13.4], "ωB97M-V_limited_at_300_°C_by": "a saddle", "ωB97M-V_tunnelling_factor_at_the_highest_saddle": [1.0, 1.0, 1.0, 1.0]}, "doubts": ["Some of these results are doubtful; see the notes after them."], "notes_on_the_results": {"doubts": ["A stage of the singlet path has no saddle in DFT, and its rate takes that stage to be no bottleneck."]}, "run_times": ["search over shapes, conformers and spins, with the learned potential OrbMol-v2, 4 runs (10 to 23 atoms): 28 to 249 s each on 4 vCPUs (AMD EPYC).", "ωB97X-D3(BJ) relaxations and vibrations, and single points in four functionals, in PySCF, 3 runs (16 to 23 atoms): 401 to 6,426 s each on 8 vCPUs (AMD EPYC, Intel Xeon).", "ωB97X-D3(BJ) relaxations and vibrations, and single points in four functionals, in PySCF (10 atoms): 141 s on 4 vCPUs (AMD EPYC).", "search for a reaction's path, with the learned potential OrbMol-v2 (33 atoms): 1,923 s on 16 vCPUs (AMD EPYC).", "ωB97X-D3(BJ) saddle search and vibrations, and single points in four functionals, in PySCF (33 atoms): 5,595 s on 32 vCPUs (AMD EPYC).", "ωB97X-D3(BJ) single points along a path, and a saddle search from its top, in PySCF (33 atoms): 39,189 s on 32 vCPUs (AMD EPYC).", "ωB97X-D3(BJ) relaxation of a complex, its vibrations, and single points in four functionals, in PySCF, 2 runs (33 atoms): 6,459 to 7,188 s each on 32 vCPUs (AMD EPYC)."]}